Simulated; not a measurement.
{"what": "One Ar atom of 25 eV hits Si(100)-(2×1), with one Cl on each dimer atom, along the normal, as an ion from a plasma would", "aimed_at": "a point 0.1 Å from the highest Si atom", "series": "Other records change one of the energy, the projectile, the angle, the aim and the surface.", "method": "Born–Oppenheimer dynamics on r²SCAN forces from plane-wave PAW DFT in VASP, at a cutoff of 400 eV, with the PAW files Si_GW, H_GW, Cl_h and Ar_GW, the Γ point, Gaussian smearing of 0.08 eV and no dipole correction. Our script moved the atoms by velocity Verlet, with a varying time step. The slab was relaxed in r²SCAN, to forces of 0.03 eV/Å, and starts at rest, with no thermal or zero-point motion. The Ar arrives as a neutral atom with 25 eV far from the surface, and stands for an ion that has been neutralised on its way in. The atoms at the slab's back are on weak springs, with friction and a mass of at least 16 daltons, so that they take up the shock as a deep solid would. Atoms over 6.1 Å to the side of the first contact have a weaker friction, which takes up what would have spread sideways, unless the projectile has touched them or they're off their sites. Spin-polarised states are tried as atoms come loose. They're also tried every 70 steps while a bond is broken. If a trial's state is lower, and the atom or group that gains the moment is loose, that gets the difference back as motion, having been pulled back by too high a state. Otherwise the difference is lost. Whatever comes clear of the slab is taken out of the cell, and its energy is corrected for the rest of its way by calculating it and the slab apart. The run ends 60 fs after the last atom had 1 eV or was on its way out, or at a limit of time or steps. It goes on for up to 510 fs after the hardest collision while a halogen, or a projectile heavier than He, is driven in and most of the energy is potential, since it may then rebound. If a bond has changed, an atom other than H is over 2 Å from its place, or the slab has gained or lost an atom, it's then relaxed with its back held, which is a sudden quench.", "surface": "The slab was cut from the bulk crystal, with 7 atomic layers and an H-capped back. The lowest 2 layers and their H are held. For this impact it was repeated sideways, to 2 times the area and thickened by 2.7 Å of its crystal. The cell is Si₁₄₄Cl₁₆H₃₂, over 236 Å², and 13.6 Å thick. Here only 64 atoms count as its back, and the rest are free.", "known_errors": "This is one trajectory, and no yield or mean. The first collision changes smoothly with the aim and the energy, but what leaves and what damage stays can change wholly with a shift of a few tenths of an Å, as a real surface's vibrations would bring. The surface is undamaged, where one under a plasma is soon disordered. The electrons stay in their ground state, so an ion's neutralisation energy and any heating of the electrons are left out. Along the part of its path that lies no more than 1 Å outside the slab, Lindhard and Scharff's formula puts the projectile's loss to them at 0.3 eV (1% of its energy), which is only a rough guide for so slow an atom. The usual cells' sizes and frictions were tested with the learned potential NEP89 and a ZBL repulsion, on 780 impacts of Ar at 25 to 75 eV on 13 surfaces, against cells of about 800 to 1,500 atoms, which for the amorphous ones were wider but no deeper. The projectile's fate was the same in 97%, and the energy that it kept differed by a mean 0.4% of the impact's. Where either cell lost an atom off its top, both lost as many in about 70%. The counts of broken bonds differed by 28% of their mean. This sort of impact hasn't been checked against measurements.", "depths": "Depths count down from the host's top, which is the highest atom of its own elements in the slab at rest, outside any loose molecule, and are negative above that. Bonds are judged by distance.", "first_atoms_near_the_line_of_flight_in_r²SCAN": [{"atom": "Cl", "depth_Å": -1.93, "off_the_line_by_Å": 0.75, "bonded_to": "1 Si", "its_shortest_bond_Å": 2.06, "Bader_charge_e": -0.73}, {"atom": "Si", "depth_Å": 0.0, "off_the_line_by_Å": 0.1, "bonded_to": "3 Si and 1 Cl", "its_shortest_bond_Å": 2.06, "Bader_charge_e": 0.68}, {"atom": "Si", "depth_Å": 1.21, "off_the_line_by_Å": 1.95, "bonded_to": "4 Si", "its_shortest_bond_Å": 2.35}, {"atom": "Si", "depth_Å": 4.02, "off_the_line_by_Å": 1.18, "bonded_to": "4 Si", "its_shortest_bond_Å": 2.33}], "outcome_in_r²SCAN": "The Ar is reflected, and keeps 0.42 eV (1.7% of its energy). Nothing else leaves within 449 fs. Once relaxed, atoms of the slab that have moved by over 1 Å: 2 Cl (the deepest began 1.9 Å above the host's top), of which 2 took a like atom's place. The furthest move is 3.89 Å. Bonds between its remaining atoms that are broken: 2 Si–Cl. New ones: 2 Si–Cl (2.06 Å). That is only a rearrangement, within 0.2 eV of the untouched slab's energy.", "the_trajectory_in_r²SCAN": {"fs": 449, "steps": 179, "the_projectile's_greatest_depth_Å": -1.89, "its_closest_approaches_Å": {"Cl": 1.69, "Si": 2.54}, "falls_to_a_lower_electronic_state": ["0.12 eV at 125 fs"], "what_came_clear": [{"what": "Ar", "through": "the top", "clear_after_fs": 335, "kinetic_energy_far_away_eV": 0.42, "degrees_from_the_normal": 7, "turned_by_degrees": 173, "cost_of_the_rest_of_its_way_when_taken_out_eV": 0.03}], "greatest_kinetic_energy_of_one_of_the_slab's_atoms_eV": {"Si": {"in_the_trajectory": 1.9, "from_a_head-on_collision_of_two_free_atoms": 24.24}, "Cl": {"in_the_trajectory": 14.95, "from_a_head-on_collision_of_two_free_atoms": 24.91}}, "where_the_energy_is_at_the_end_eV": {"the_motion_of_all_that_left": 0.42, "the_motion_of_all_that_stayed": 6.64, "potential_energy": 10.02, "taken_up_by_friction": 7.73, "lost_in_changes_of_electronic_state": 0.12, "lost_by_the_total's_error": 0.05}, "some_steps": {"columns": ["fs", "the projectile's depth, Å", "its kinetic energy, eV", "its nearest atom, Å", "the slab's kinetic energy, eV", "the potential energy, eV"], "rows": [[1.2, -5.51, 25.01, "Cl 3.65", 0.0, -0.01], [7.1, -4.86, 24.94, "Cl 3.02", 0.0, 0.08], [13.0, -4.21, 23.92, "Cl 2.40", 0.02, 1.09], [19.3, -3.57, 18.08, "Cl 1.87", 0.61, 6.33], [23.8, -3.2, 10.75, "Cl 1.69", 3.6, 10.74], [29.6, -2.89, 6.18, "Cl 1.89", 11.07, 7.75], [41.7, -2.52, 5.11, "Cl 2.45", 17.03, 2.87], [59.5, -2.17, 0.84, "Cl 2.30", 17.32, 6.86], [137.3, -1.9, 0.29, "Cl 2.88", 5.33, 18.6], [179.3, -2.07, 0.11, "Cl 3.01", 7.74, 15.48], [221.3, -2.48, 0.33, "Si 3.19", 9.59, 12.33], [305.3, -3.67, 0.46, "Cl 3.96", 7.17, 12.67], [347.3, null, null, null, 7.3, 11.64], [431.3, null, null, null, 6.53, 10.55]]}}, "the_hardest_collision": {"about": "The step with the greatest force on the projectile, before anything had left. Its potential energy counts from the slab at rest and the projectile far away, and is a single point in each method on r²SCAN's structures. ", "fs": 23.8, "depth_Å": -3.2, "nearest_atom": "Cl", "distance_Å": 1.69, "r²SCAN_force_eV_per_Å": 27.9, "the_projectile's_kinetic_energy_eV": 10.75, "potential_energy_eV": {"r²SCAN": 10.74, "r²SCAN+rVV10": 10.63, "PBEsol": 10.01, "RPBE": 10.84}, "the_methods'_spread": "0.83 eV, which is 3% of the impact's energy"}, "afterwards": {"about": "The slab was relaxed in r²SCAN to forces of 0.04 eV/Å, which can leave a few tenths of an eV of strain. The lasting energy is that of this slab, and of each atom or group that was taken out, relaxed and at rest, over the untouched slab's and the free projectile's. The other methods' are single points on r²SCAN's structures. One k-point couples the damage to its periodic images, so each method's value includes +0.02 eV, by which a shifted 2×2 mesh changes r²SCAN's on the same structures.", "lasting_energy_eV (negative is downhill)": {"r²SCAN": 0.02, "r²SCAN+rVV10": 0.01, "PBEsol": 0.0, "RPBE": 0.11}, "methods_on_its_sign": "too near zero to tell", "the_furthest_moves_of_over_1_Å": ["Cl from -3.33 3.20 1.94 to -0.58 0.45 1.91", "Cl from -0.59 0.46 1.93 to -3.27 3.20 1.91"]}, "starting_structure": {"about": "36 atoms at and beneath the first contact, relaxed in r²SCAN. All places are in Cartesian Å, with x and y from the aim, and z from the host's top. The line of flight crosses x = y = 0 at z = 0.00.", "cell": [[10.872, 10.872, 0.0], [-10.872, 10.872, 0.0], [0.0, 0.0, 27.6]], "r²SCAN_gap_on_these_k-points_eV": 1.22, "atoms": ["Cl 2.11 -2.23 1.94", "Cl -3.33 3.20 1.94", "Cl 4.82 0.48 1.94", "Cl -0.61 -4.95 1.94", "Cl -0.59 0.46 1.93", "Cl 2.13 3.18 1.93", "Cl -3.31 -2.25 1.93", "Si 1.62 -1.74 0.00", "Si 4.33 0.97 0.00", "Si -1.10 -4.46 0.00", "Si -3.82 3.69 0.00", "Si -0.09 -0.03 0.00", "Si 2.62 2.68 0.00", "Si -2.81 -2.75 0.00", "Si 3.41 -0.82 -1.21", "Si 0.69 -3.54 -1.21", "Si -2.02 4.61 -1.21", "Si -4.74 1.90 -1.21", "Si 0.83 1.76 -1.21", "Si -1.89 -0.96 -1.21", "Si 3.55 4.48 -1.21", "Si -4.61 -3.67 -1.21", "Si -0.60 3.19 -2.45", "Si -3.32 0.47 -2.45", "Si 4.84 -2.25 -2.45", "Si 2.12 -4.96 -2.45", "Si 2.12 0.47 -2.69", "Si -0.59 -2.25 -2.69", "Si -1.96 1.83 -3.84", "Si 0.76 4.54 -3.84", "Si -4.67 -0.89 -3.84", "Si 0.77 -0.89 -4.02", "Si 3.48 1.82 -4.02", "Si -1.95 -3.61 -4.02", "Si -0.62 0.49 -5.29", "Si 2.15 -2.28 -5.29"]}, "run_times": ["r²SCAN relaxation in VASP (192 atoms): 1,309 s on 32 vCPUs (AMD EPYC).", "single points of a free atom or molecule in VASP, in several spin states (r²SCAN) (1 atoms): 32 s on 16 vCPUs (AMD EPYC).", "a leg of a r²SCAN trajectory in VASP, 5 runs (193 atoms): 6,324 to 7,583 s each on 32 vCPUs (AMD EPYC, Intel Xeon).", "r²SCAN relaxation in VASP, after an impact (192 atoms): 6,388 s on 32 vCPUs (AMD EPYC).", "single points in VASP (r²SCAN, r²SCAN+rVV10, PBEsol, RPBE), 3 runs (192 to 193 atoms): 561 to 635 s each on 32 vCPUs (AMD EPYC, Intel Xeon).", "single points of a free atom or molecule in VASP, in several spin states (r²SCAN, r²SCAN+rVV10, PBEsol, RPBE) (1 atoms): 54 s on 16 vCPUs (AMD EPYC).", "single point in VASP (r²SCAN), 2 runs (192 atoms): 627 to 911 s each on 32 vCPUs (AMD EPYC, Intel Xeon).", "r²SCAN single point in VASP, with Bader's charges by critic2 (192 atoms): 836 s on 32 vCPUs (Intel Xeon)."]}